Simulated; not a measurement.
{"formula": "LaCu4In8", "space_group": "I4/mmm", "property": "orbital make-up of the electronic states", "method": {"name": "r²SCAN, with Löwdin's projections of the states", "program": "our DFT code", "known_error": "In our tests on 61 crystals, our DFT code and VASP agreed within 0.05 eV on a centre and 1 point on a share nine times in ten, but another choice of orbitals often changes a share by 10 to 60% of itself, and typically moves a centre by 0.1 eV, or by 0.3 for an early metal's d and 0.7 for a metal's p."}, "notes": ["Our DFT code projects the states on free atoms' orbitals, made orthogonal by Löwdin's method, and our own script averages over energy, so counts and shares are approximate.", "A shell's centre is the mean energy of the middle 80% of its filled states, over all its element's atoms, and its marks are the means around their 10% and 90% points. Its count includes its share of the bonds, so a formally empty shell has one too.", "Energies are from the Fermi level, and states are counted down to −12 eV, or −17 for La 5d, In 5s and In 5p. A shell may have gaps between its marks, so its centre is a mean and needn't be a level. Weight in a distant band can pull a mark far out, and the centre too.", "Densities of states are of both spins, and are converged to about 5%, except beside narrow peaks and in dips. Those at the Fermi level are averaged over about 0.1 eV, so beside a steep edge they take in its tail.", "The rest of the states lies in shells that aren't named, such as most elements' outer s, or in no orbital, as between the atoms. Most metals' empty p shells aren't projected on, so their neighbours' counts and shares take in part of that weight.", "The d shell of La is wide enough to take in part of the neighbours' states, so its weight in the filled states and at the Fermi level can be too high.", "The f shell of La is empty in the free atom, so its count is mixed in from other states, and its weight in the filled states and at the Fermi level depends much on the projection.", "These states are calculated without spin–orbit coupling, which would split In 5p."], "values": {"filled_shells": {"La 5d": {"electrons_per_atom": 2.4, "centre_eV": -2.54, "lower_mark_eV": -6.6, "upper_mark_eV": -0.5}, "La 4f": {"electrons_per_atom": 0.2, "centre_eV": -1.2, "lower_mark_eV": -4.2, "upper_mark_eV": -0.1}, "Cu 3d": {"electrons_per_atom": 9.8, "centre_eV": -3.4, "lower_mark_eV": -4.2, "upper_mark_eV": -2.6}, "In 5s": {"electrons_per_atom": 1.1, "centre_eV": -5.89, "lower_mark_eV": -9.4, "upper_mark_eV": -1.4}, "In 5p": {"electrons_per_atom": 2.2, "centre_eV": -3.82, "lower_mark_eV": -8.1, "upper_mark_eV": -0.9}}, "states_at_the_fermi_level_per_eV_per_atom": 0.34, "mean_states_per_eV_per_atom_in_ranges_from_the_fermi_level": {"−1.5 to 0 eV": 0.31, "−0.3 to 0 eV": 0.34, "0 to 0.3 eV": 0.32, "0 to 1.5 eV": 0.45}, "shares_at_the_fermi_level_percent": {"In 5p": 41, "In 5s": 22, "La 5d": 13, "Cu 3d": 8, "La 4f": 5, "the rest": 11}, "states_at_the_fermi_level_per_eV_per_atom_of_its_element": {"La 5d": 0.56, "La 4f": 0.2, "Cu 3d": 0.091, "In 5s": 0.12, "In 5p": 0.22}}, "structure": {"cell": {"a": 9.646, "c": 5.683}, "sites": [["La", "2a", 0, 0, 0], ["Cu", "8f", 0.25, 0.25, 0.25], ["In", "8i", 0.3401, 0, 0], ["In", "8j", 0.28, 0.5, 0]], "relaxed_in": "r²SCAN", "starting_structure": "a guess, made by putting other elements into a structure that a learned potential had relaxed, and scaling its cell"}, "ground_state": {"method": "r²SCAN", "program": "our DFT code", "energy_above_hull_meV_per_atom": 91, "magnetic_order": "none"}, "notes_on_the_results": {"notes": ["Within 1.5 eV of the Fermi level the density of states, per eV and atom and averaged over about 0.1 eV, is highest (0.78) at the upper end of that range. Within 1.5 eV of the Fermi level it is lowest (0.26) at −1.05 eV."]}, "run_times": {"this_property": ["Our DFT code, r²SCAN single point with density of states (13 atoms, 7×7×7 k-mesh, 14×14×14 k-mesh for the density of states): 37 s on 16 vCPUs (AMD EPYC)."]}}